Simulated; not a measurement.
{"series": "Ag clusters on W(110)", "what_changes": "the number of atoms", "about": "These values are gathered from the members' own records, and the series may have further members that aren't given here. A pair of members is compared in the methods that have both. The methods disagree on it if two put it in opposite orders, each by more than any stated margin, and it's otherwise too close to tell if one is within that margin. Signs are counted likewise. A percentage is null where the mean size is within the margin. Agreement between methods doesn't show that they're right.", "quantities": [{"quantity": "binding of the last atom, against a lone adatom, in eV", "methods_and_checks": ["Slab DFT in our DFT code, on the lowest flat and heaped clusters that a search with learned potentials and DFT found. Each semilocal method relaxed those, and any hybrid's or VASP's values are single points. A positive binding is a gain. One that breaks or much stretches a bond of the slab counts as reacted, and is used only where no other was found, or where most clusters react. A cluster is heaped if an atom sits on top of others, or stands over 1.2 Å above one and clearly further from the slab, so an upright one counts. Any other is called flat, and can be tilted, puckered or even three-dimensional. Either may be a saddle. This method missed our own marks against measurements. In r²SCAN+rVV10, dimers' binding on metals had a median error of 47% (0.09 eV; always guessing the measured median gives 34%), too strong in 6 of 14, with the right sign in 10 of 11 changes over 0.1 eV. Lone atoms' binding, nearly all on metals, had a median error of 26% (0.53 eV; always guessing the measured median gives 15%), too strong in 21 of 26, with the right sign in 48 of 62 changes over 0.1 eV. Whether the flat cluster of six is the lower gave the observed wetting in 50 of 59 pairs, and wrongly said 'wets' in 9 and 'does not wet' in 0, while guessing that metals alone are wetted gets 50. No nitride, silica or passivated face was among these. The search can miss a form's lowest cluster, and the slab, its mesh or a sheet's cell can be too small. A search of twice the effort from another seed, on 25 random pairs whose surface mostly stays intact, ended over 0.1 eV lower for 8 of 129 structures and as much higher for 1 (by at most 1.2 eV, or 11% of that one's binding against free atoms). It found 6 forms that the first hadn't, and missed 3. With a denser mesh (and a metal one layer thicker) or a wider sheet, the binding per atom of 12 clusters of four against free atoms moved by at most 0.09 eV (2%). Heaped less flat moved by at most 0.11 eV (10% of its mean size), but for one case whose new search missed the lowest heap, by 2.0 eV."], "members": [{"member": "2 atoms", "r²SCAN+rVV10": 0.09, "RPBE": 0.03, "PBEsol": 0.1}, {"member": "3 atoms", "r²SCAN+rVV10": 0.15, "RPBE": -0.01, "PBEsol": 0.17}, {"member": "4 atoms", "r²SCAN+rVV10": 0.17, "RPBE": 0.03, "PBEsol": 0.19}, {"member": "5 atoms", "r²SCAN+rVV10": 0.18, "RPBE": 0.02, "PBEsol": 0.22}, {"member": "6 atoms", "r²SCAN+rVV10": 0.2, "RPBE": 0.05, "PBEsol": 0.23}], "agreement": {"margin": 0.05, "all methods": {"on_each_member's_sign": {"agree": 0, "disagree": 0, "too_close_to_tell": 5}, "on_each_pair's_order": {"agree": 0, "disagree": 0, "too_close_to_tell": 10}}, "RPBE against r²SCAN+rVV10": {"on_each_member's_sign": {"agree": 0, "disagree": 0, "too_close_to_tell": 5}, "on_each_pair's_order": {"agree": 0, "disagree": 0, "too_close_to_tell": 10}, "mean_difference": -0.134, "mean_absolute_difference_as_percent_of_the_mean_size": 84.8, "mean_absolute_difference_in_changes_between_members_as_percent_of_their_mean_size": null}, "PBEsol against r²SCAN+rVV10": {"on_each_member's_sign": {"agree": 5, "disagree": 0}, "on_each_pair's_order": {"agree": 4, "disagree": 0, "too_close_to_tell": 6}, "mean_difference": 0.024, "mean_absolute_difference_as_percent_of_the_mean_size": 15.2, "mean_absolute_difference_in_changes_between_members_as_percent_of_their_mean_size": null}}}, {"quantity": "energy per atom over the bulk metal, in eV", "methods_and_checks": ["Slab DFT in our DFT code, on the lowest flat and heaped clusters that a search with learned potentials and DFT found. Each semilocal method relaxed those, and any hybrid's or VASP's values are single points. A positive binding is a gain. One that breaks or much stretches a bond of the slab counts as reacted, and is used only where no other was found, or where most clusters react. A cluster is heaped if an atom sits on top of others, or stands over 1.2 Å above one and clearly further from the slab, so an upright one counts. Any other is called flat, and can be tilted, puckered or even three-dimensional. Either may be a saddle. This method missed our own marks against measurements. In r²SCAN+rVV10, dimers' binding on metals had a median error of 47% (0.09 eV; always guessing the measured median gives 34%), too strong in 6 of 14, with the right sign in 10 of 11 changes over 0.1 eV. Lone atoms' binding, nearly all on metals, had a median error of 26% (0.53 eV; always guessing the measured median gives 15%), too strong in 21 of 26, with the right sign in 48 of 62 changes over 0.1 eV. Whether the flat cluster of six is the lower gave the observed wetting in 50 of 59 pairs, and wrongly said 'wets' in 9 and 'does not wet' in 0, while guessing that metals alone are wetted gets 50. No nitride, silica or passivated face was among these. The search can miss a form's lowest cluster, and the slab, its mesh or a sheet's cell can be too small. A search of twice the effort from another seed, on 25 random pairs whose surface mostly stays intact, ended over 0.1 eV lower for 8 of 129 structures and as much higher for 1 (by at most 1.2 eV, or 11% of that one's binding against free atoms). It found 6 forms that the first hadn't, and missed 3. With a denser mesh (and a metal one layer thicker) or a wider sheet, the binding per atom of 12 clusters of four against free atoms moved by at most 0.09 eV (2%). Heaped less flat moved by at most 0.11 eV (10% of its mean size), but for one case whose new search missed the lowest heap, by 2.0 eV."], "members": [{"member": "2 atoms", "r²SCAN+rVV10": -0.04, "RPBE": -0.31, "PBEsol": -0.07}, {"member": "3 atoms", "r²SCAN+rVV10": -0.08, "RPBE": -0.3, "PBEsol": -0.11}, {"member": "4 atoms", "r²SCAN+rVV10": -0.1, "RPBE": -0.31, "PBEsol": -0.14}, {"member": "5 atoms", "r²SCAN+rVV10": -0.11, "RPBE": -0.31, "PBEsol": -0.16}, {"member": "6 atoms", "r²SCAN+rVV10": -0.13, "RPBE": -0.32, "PBEsol": -0.18}], "agreement": {"margin": 0.04, "all methods": {"on_each_member's_sign": {"agree": 4, "disagree": 0, "too_close_to_tell": 1}, "on_each_pair's_order": {"agree": 0, "disagree": 0, "too_close_to_tell": 10}}, "RPBE against r²SCAN+rVV10": {"on_each_member's_sign": {"agree": 4, "disagree": 0, "too_close_to_tell": 1}, "on_each_pair's_order": {"agree": 0, "disagree": 0, "too_close_to_tell": 10}, "mean_difference": -0.218, "mean_absolute_difference_as_percent_of_the_mean_size": 237.0, "mean_absolute_difference_in_changes_between_members_as_percent_of_their_mean_size": 85.7}, "PBEsol against r²SCAN+rVV10": {"on_each_member's_sign": {"agree": 4, "disagree": 0, "too_close_to_tell": 1}, "on_each_pair's_order": {"agree": 4, "disagree": 0, "too_close_to_tell": 6}, "mean_difference": -0.04, "mean_absolute_difference_as_percent_of_the_mean_size": 43.5, "mean_absolute_difference_in_changes_between_members_as_percent_of_their_mean_size": 28.6}}}, {"quantity": "heaped less flat, for the whole cluster (positive if flat is lower), in eV", "methods_and_checks": ["Slab DFT in our DFT code, on the lowest flat and heaped clusters that a search with learned potentials and DFT found. Each semilocal method relaxed those, and any hybrid's or VASP's values are single points. A positive binding is a gain. One that breaks or much stretches a bond of the slab counts as reacted, and is used only where no other was found, or where most clusters react. A cluster is heaped if an atom sits on top of others, or stands over 1.2 Å above one and clearly further from the slab, so an upright one counts. Any other is called flat, and can be tilted, puckered or even three-dimensional. Either may be a saddle. This method missed our own marks against measurements. In r²SCAN+rVV10, dimers' binding on metals had a median error of 47% (0.09 eV; always guessing the measured median gives 34%), too strong in 6 of 14, with the right sign in 10 of 11 changes over 0.1 eV. Lone atoms' binding, nearly all on metals, had a median error of 26% (0.53 eV; always guessing the measured median gives 15%), too strong in 21 of 26, with the right sign in 48 of 62 changes over 0.1 eV. Whether the flat cluster of six is the lower gave the observed wetting in 50 of 59 pairs, and wrongly said 'wets' in 9 and 'does not wet' in 0, while guessing that metals alone are wetted gets 50. No nitride, silica or passivated face was among these. The search can miss a form's lowest cluster, and the slab, its mesh or a sheet's cell can be too small. A search of twice the effort from another seed, on 25 random pairs whose surface mostly stays intact, ended over 0.1 eV lower for 8 of 129 structures and as much higher for 1 (by at most 1.2 eV, or 11% of that one's binding against free atoms). It found 6 forms that the first hadn't, and missed 3. With a denser mesh (and a metal one layer thicker) or a wider sheet, the binding per atom of 12 clusters of four against free atoms moved by at most 0.09 eV (2%). Heaped less flat moved by at most 0.11 eV (10% of its mean size), but for one case whose new search missed the lowest heap, by 2.0 eV."], "members": [{"member": "3 atoms", "r²SCAN+rVV10": 1.44, "RPBE": 1.0, "PBEsol": 1.37}, {"member": "4 atoms", "r²SCAN+rVV10": 1.0, "RPBE": 0.71, "PBEsol": 0.96}, {"member": "5 atoms", "r²SCAN+rVV10": 0.89, "RPBE": 0.68, "PBEsol": 0.88}, {"member": "6 atoms", "r²SCAN+rVV10": 0.86, "RPBE": 0.65, "PBEsol": 0.87}], "agreement": {"margin": 0.05, "all methods": {"on_each_member's_sign": {"agree": 4, "disagree": 0}, "on_each_pair's_order": {"agree": 4, "disagree": 0, "too_close_to_tell": 2}}, "RPBE against r²SCAN+rVV10": {"on_each_member's_sign": {"agree": 4, "disagree": 0}, "on_each_pair's_order": {"agree": 4, "disagree": 0, "too_close_to_tell": 2}, "mean_difference": -0.287, "mean_absolute_difference_as_percent_of_the_mean_size": 27.4, "mean_absolute_difference_in_changes_between_members_as_percent_of_their_mean_size": 41.6}, "PBEsol against r²SCAN+rVV10": {"on_each_member's_sign": {"agree": 4, "disagree": 0}, "on_each_pair's_order": {"agree": 5, "disagree": 0, "too_close_to_tell": 1}, "mean_difference": -0.0275, "mean_absolute_difference_as_percent_of_the_mean_size": 3.1, "mean_absolute_difference_in_changes_between_members_as_percent_of_their_mean_size": 14.6}}}]}